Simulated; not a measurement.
{"series": "Ideal strengths of rock-salt TaN", "what_changes": "the load", "about": "These values are gathered from the members' own records, and the series may have further members that aren't given here. A pair of members is compared in the methods that have both. The methods disagree on it if two put it in opposite orders, each by more than any stated margin, and it's otherwise too close to tell if one is within that margin. Signs are counted likewise. A percentage is null where the mean size is within the margin. Agreement between methods doesn't show that they're right.", "quantities": [{"quantity": "the peak stress, in GPa", "methods_and_checks": [{"for": ["tension along [1 0 0]", "tension along [1 1 0]", "tension along [1 1 1]"], "about": "The ideal strength is the first peak of the true stress against the engineering strain, along a path that keeps the cell's periodicity and the symmetry that the load leaves. It is an upper bound for a crystal with no defects, and real ones usually fail far below it. Each functional followed its own path in VASP 6.6.1 (a patched build). On the cases calculated so far, the main method missed its check against published measurements, most of them taken from abstracts or at second hand: the limit in tension should be at least the strength of the best whiskers, nanowires and sheets, and was 2.4 times that at the median of 31 axes. But it was over 10% below in 5, mostly fcc metals along [1 1 0], whose measurements are themselves doubtful. Over all, the order was right in 84% of the pairs whose measurements differ by over 30%."}, {"for": ["shear on (0 0 1) along [1 1 0]", "shear on (1 1 0) along [1 -1 0]", "shear on (1 1 1) along [1 1 -2]"], "about": "The ideal strength is the first peak of the true stress against the engineering strain, along a path that keeps the cell's periodicity and the symmetry that the load leaves. It is an upper bound for a crystal with no defects, and real ones usually fail far below it. Each functional followed its own path in VASP 6.6.1 (a patched build). On the cases calculated so far, the main method missed its check against published measurements, most of them taken from abstracts or at second hand: a crystal's lowest limit in shear differed from the stress at an indenter's first pop-in by 38% (1.9 GPa) at the median of 22 crystals, and was the higher in 12, and the order was right in 83% of the pairs whose measurements differ by over 30%."}], "members": [{"member": "tension along [1 0 0]", "note": "In r²SCAN this structure is unstable, or nearly so, even with no load: its lowest phonon is 9.84i THz at q = (1, 0, 0), and its stiffness's least eigenvalue 45 GPa. So the values are those of a crystal that may distort only as far as its cell and symmetry allow.", "r2SCAN": 28.1, "PBEsol": 29.1, "RPBE": 22.5}, {"member": "tension along [1 1 0]", "note": "In r²SCAN this structure is unstable, or nearly so, even with no load: its lowest phonon is 9.84i THz at q = (1, 0, 0), and its stiffness's least eigenvalue 45 GPa. So the values are those of a crystal that may distort only as far as its cell and symmetry allow.", "r2SCAN": 9.5, "PBEsol": 12.4, "RPBE": 9.96}, {"member": "tension along [1 1 1]", "note": "In r²SCAN this structure is unstable, or nearly so, even with no load: its lowest phonon is 9.84i THz at q = (1, 0, 0), and its stiffness's least eigenvalue 45 GPa. So the values are those of a crystal that may distort only as far as its cell and symmetry allow. The peak is far out, so a distortion that the path forbids may well set in much earlier.", "r2SCAN": 105.3, "PBEsol": 104.7, "RPBE": 91.7}, {"member": "shear on (0 0 1) along [1 1 0]", "note": "In r²SCAN this structure is unstable, or nearly so, even with no load: its lowest phonon is 9.84i THz at q = (1, 0, 0), and its stiffness's least eigenvalue 45 GPa. So the values are those of a crystal that may distort only as far as its cell and symmetry allow. The peak is far out, so a distortion that the path forbids may well set in much earlier.", "r2SCAN": 26.7, "PBEsol": 28.3, "RPBE": 23.1}, {"member": "shear on (1 1 0) along [1 -1 0]", "note": "In r²SCAN this structure is unstable, or nearly so, even with no load: its lowest phonon is 9.84i THz at q = (1, 0, 0), and its stiffness's least eigenvalue 45 GPa. So the values are those of a crystal that may distort only as far as its cell and symmetry allow.", "r2SCAN": 23.0, "PBEsol": 24.5, "RPBE": 18.7}, {"member": "shear on (1 1 1) along [1 1 -2]", "note": "In r²SCAN this structure is unstable, or nearly so, even with no load: its lowest phonon is 9.84i THz at q = (1, 0, 0), and its stiffness's least eigenvalue 45 GPa. So the values are those of a crystal that may distort only as far as its cell and symmetry allow.", "r2SCAN": 8.1, "PBEsol": 10.7, "RPBE": 8.51}], "agreement": {"margin": 0.2, "all methods": {"on_each_member's_sign": {"agree": 6, "disagree": 0}, "on_each_pair's_order": {"agree": 14, "disagree": 1}}, "PBEsol against r2SCAN": {"on_each_member's_sign": {"agree": 6, "disagree": 0}, "on_each_pair's_order": {"agree": 15, "disagree": 0}, "mean_difference": 1.5, "mean_absolute_difference_as_percent_of_the_mean_size": 5.1, "mean_absolute_difference_in_changes_between_members_as_percent_of_their_mean_size": 4.1}, "RPBE against r2SCAN": {"on_each_member's_sign": {"agree": 6, "disagree": 0}, "on_each_pair's_order": {"agree": 14, "disagree": 1}, "mean_difference": -4.37, "mean_absolute_difference_as_percent_of_the_mean_size": 13.9, "mean_absolute_difference_in_changes_between_members_as_percent_of_their_mean_size": 16.3}}}, {"quantity": "the strain at the peak, in per cent", "methods_and_checks": [{"for": ["tension along [1 0 0]", "tension along [1 1 0]", "tension along [1 1 1]"], "about": "The ideal strength is the first peak of the true stress against the engineering strain, along a path that keeps the cell's periodicity and the symmetry that the load leaves. It is an upper bound for a crystal with no defects, and real ones usually fail far below it. Each functional followed its own path in VASP 6.6.1 (a patched build). On the cases calculated so far, the main method missed its check against published measurements, most of them taken from abstracts or at second hand: the limit in tension should be at least the strength of the best whiskers, nanowires and sheets, and was 2.4 times that at the median of 31 axes. But it was over 10% below in 5, mostly fcc metals along [1 1 0], whose measurements are themselves doubtful. Over all, the order was right in 84% of the pairs whose measurements differ by over 30%."}, {"for": ["shear on (0 0 1) along [1 1 0]", "shear on (1 1 0) along [1 -1 0]", "shear on (1 1 1) along [1 1 -2]"], "about": "The ideal strength is the first peak of the true stress against the engineering strain, along a path that keeps the cell's periodicity and the symmetry that the load leaves. It is an upper bound for a crystal with no defects, and real ones usually fail far below it. Each functional followed its own path in VASP 6.6.1 (a patched build). On the cases calculated so far, the main method missed its check against published measurements, most of them taken from abstracts or at second hand: a crystal's lowest limit in shear differed from the stress at an indenter's first pop-in by 38% (1.9 GPa) at the median of 22 crystals, and was the higher in 12, and the order was right in 83% of the pairs whose measurements differ by over 30%."}], "members": [{"member": "tension along [1 0 0]", "note": "In r²SCAN this structure is unstable, or nearly so, even with no load: its lowest phonon is 9.84i THz at q = (1, 0, 0), and its stiffness's least eigenvalue 45 GPa. So the values are those of a crystal that may distort only as far as its cell and symmetry allow.", "r2SCAN": 11.6, "PBEsol": 12.5, "RPBE": 11.3}, {"member": "tension along [1 1 0]", "note": "In r²SCAN this structure is unstable, or nearly so, even with no load: its lowest phonon is 9.84i THz at q = (1, 0, 0), and its stiffness's least eigenvalue 45 GPa. So the values are those of a crystal that may distort only as far as its cell and symmetry allow.", "r2SCAN": 6.9, "PBEsol": 7.2, "RPBE": 6.9}, {"member": "tension along [1 1 1]", "note": "In r²SCAN this structure is unstable, or nearly so, even with no load: its lowest phonon is 9.84i THz at q = (1, 0, 0), and its stiffness's least eigenvalue 45 GPa. So the values are those of a crystal that may distort only as far as its cell and symmetry allow. The peak is far out, so a distortion that the path forbids may well set in much earlier.", "r2SCAN": 52.5, "PBEsol": 52.5, "RPBE": 50.0}, {"member": "shear on (0 0 1) along [1 1 0]", "note": "In r²SCAN this structure is unstable, or nearly so, even with no load: its lowest phonon is 9.84i THz at q = (1, 0, 0), and its stiffness's least eigenvalue 45 GPa. So the values are those of a crystal that may distort only as far as its cell and symmetry allow. The peak is far out, so a distortion that the path forbids may well set in much earlier.", "r2SCAN": 42.0, "PBEsol": 42.0, "RPBE": 38.5}, {"member": "shear on (1 1 0) along [1 -1 0]", "note": "In r²SCAN this structure is unstable, or nearly so, even with no load: its lowest phonon is 9.84i THz at q = (1, 0, 0), and its stiffness's least eigenvalue 45 GPa. So the values are those of a crystal that may distort only as far as its cell and symmetry allow.", "r2SCAN": 13.0, "PBEsol": 16.0, "RPBE": 14.0}, {"member": "shear on (1 1 1) along [1 1 -2]", "note": "In r²SCAN this structure is unstable, or nearly so, even with no load: its lowest phonon is 9.84i THz at q = (1, 0, 0), and its stiffness's least eigenvalue 45 GPa. So the values are those of a crystal that may distort only as far as its cell and symmetry allow.", "r2SCAN": 8.8, "PBEsol": 9.6, "RPBE": 9.6}], "agreement": {"margin": 2.0, "all methods": {"on_each_member's_sign": {"agree": 6, "disagree": 0}, "on_each_pair's_order": {"agree": 12, "disagree": 0, "too_close_to_tell": 3}}, "PBEsol against r2SCAN": {"on_each_member's_sign": {"agree": 6, "disagree": 0}, "on_each_pair's_order": {"agree": 13, "disagree": 0, "too_close_to_tell": 2}, "mean_difference": 0.833, "mean_absolute_difference_as_percent_of_the_mean_size": 3.7, "mean_absolute_difference_in_changes_between_members_as_percent_of_their_mean_size": 5.5}, "RPBE against r2SCAN": {"on_each_member's_sign": {"agree": 6, "disagree": 0}, "on_each_pair's_order": {"agree": 12, "disagree": 0, "too_close_to_tell": 3}, "mean_difference": -0.75, "mean_absolute_difference_as_percent_of_the_mean_size": 6.0, "mean_absolute_difference_in_changes_between_members_as_percent_of_their_mean_size": 9.9}}}]}